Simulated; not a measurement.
{"property": "segregation of a dopant, solute or vacancy to a planar fault", "host": "SiC", "host_structure": "4H", "fault": "double Shockley stacking fault (6,2) on (0 0 0 1)", "guest": "Ge on a site of C, neutral", "series": ["Guests on sites of C at the double Shockley stacking fault (6,2) on (0 0 0 1) in 4H-SiC"], "definition": "A segregation energy is that of the cell with the guest at a site, less that with it at the reference, 14.2 Å from the fault's middle. A negative one means that the fault binds the guest. The fault's numbers are Zhdanov's, counted towards the Si face. The record is for this charge alone, which needn't be the stable one. The perfect crystal has two unlike sites, and the reference is the lower, which is cubic. Far from the fault the hexagonal one lies 0.009 eV higher in r²SCAN, and that much of such a site's energy isn't the fault's doing.", "method": "r²SCAN in VASP 6.6.1, with plane waves and PAW, in a fixed periodic cell of 288 sites, in which the faults lie 30 Å apart and the guest 10.7 Å from its images. The learned potential PET-MAD, which knows no charge, relaxed 24 starts, with the guest or its neighbours pushed off each site. r²SCAN relaxed every atom, from each ideal site, shaken and without symmetry. It took the PAW files C, Si and Ge_d, and our own optimiser moved the atoms. Any Bader charges are critic2's, on VASP's grid, and any moments are within the PAW spheres. The plane waves had a cutoff of 500 eV, with Gaussian smearing of 0.01 eV, and energies are taken to zero width. The k-mesh was 2×2×1, shifted off Γ. Each final structure was run with and without spin, unless it had closed shells and a gap of over 0.4 eV, and the lower state kept. HSE06 and PBEsol repeated the main sites as single points on r²SCAN's structures, at 500 and 500 eV. The structures were scaled by 1.001 for PBEsol, which brings the pure host to that functional's own volume. HSE06 began from r²SCAN's spin, at the one k-point (¼, ¼, ¼) and with a coarser grid for the orbitals, and its energies add r²SCAN's change from those to its own mesh and grid. There is no spin–orbit coupling, and no vibration or temperature. Neighbours are listed out to 2.30 Å, or to 1.22 times the nearest one's distance if that is more. The clean fault's and the perfect crystal's values are from smaller cells, with their own meshes and cutoffs.", "known_errors": "No segregation energy has been checked against a measurement. Wider or longer cells moved ten guests' energies by 0.003 eV (3%) on average, and at most by 0.019. A search with about three times the starts, and harder shakes, changed one of 32 cases drawn at random by over 0.01 eV: an interstitial H, by 0.08. None of those guests had a lone pair. Any checks and tests that are quoted were made in another program, our DFT code, on like cells. On 33 cases in semiconductors, the two programs' segregation energies differed on average by 0.005 eV (2%) in r²SCAN and 0.004 (2%) in HSE06, and at most by 0.04 of 1.5 eV.", "segregation_energy_on_the_site_nearest_the_fault's_middle_eV": {"r2SCAN": 0.025, "HSE06": 0.02, "PBEsol": 0.027}, "agreement": "The methods agree on the sign. They span 0.007, or 29% of their mean size.", "lowest_site_near_the_fault": {"height_ang": -4.09, "segregation_energy_eV": {"r2SCAN": 0.015, "HSE06": 0.01, "PBEsol": 0.015}}, "sites": [{"height_ang": 0.94, "segregation_energy_eV": {"r2SCAN": 0.025, "HSE06": 0.02, "PBEsol": 0.027}, "r2SCAN": {"without_the_guest": {"stacking": "cubic", "neighbours_ang": "3 Si at 1.883, 1 Si at 1.888"}, "neighbours_ang": "3 Si at 2.159, 1 Si at 2.165", "move_off_the_site_ang": 0.01, "bader_charge_e": -1.9, "gap_on_a_mesh_that_misses_the_band_edges_eV": 1.9}}, {"height_ang": -1.57, "segregation_energy_eV": {"r2SCAN": 0.024, "HSE06": 0.02, "PBEsol": 0.026}, "r2SCAN": {"without_the_guest": {"stacking": "cubic", "neighbours_ang": "3 Si at 1.883, 1 Si at 1.888"}, "neighbours_ang": "3 Si at 2.159, 1 Si at 2.166", "move_off_the_site_ang": 0.01, "bader_charge_e": -1.9, "gap_on_a_mesh_that_misses_the_band_edges_eV": 1.87}}, {"height_ang": 3.46, "segregation_energy_eV": {"r2SCAN": 0.028}, "r2SCAN": {"without_the_guest": {"stacking": "cubic", "neighbours_ang": "3 Si at 1.883, 1 Si at 1.888"}, "neighbours_ang": "3 Si at 2.159, 1 Si at 2.165", "move_off_the_site_ang": 0.01, "bader_charge_e": -1.9, "gap_on_a_mesh_that_misses_the_band_edges_eV": 1.95}}, {"height_ang": -4.09, "segregation_energy_eV": {"r2SCAN": 0.015, "HSE06": 0.01, "PBEsol": 0.015}, "r2SCAN": {"without_the_guest": {"stacking": "cubic", "neighbours_ang": "4 Si at 1.884"}, "neighbours_ang": "3 Si at 2.160, 1 Si at 2.167", "move_off_the_site_ang": 0.01, "bader_charge_e": -1.9, "gap_on_a_mesh_that_misses_the_band_edges_eV": 1.86}}, {"height_ang": 13.53, "segregation_energy_eV": {"r2SCAN": 0.009}, "r2SCAN": {"without_the_guest": {"stacking": "hexagonal", "neighbours_ang": "3 Si at 1.882, 1 Si at 1.892"}, "neighbours_ang": "3 Si at 2.159, 1 Si at 2.176", "move_off_the_site_ang": 0.0, "bader_charge_e": -1.9, "gap_on_a_mesh_that_misses_the_band_edges_eV": 1.95}}, {"height_ang": -14.16, "role": "the reference", "stands_at_eV": 0.0, "r2SCAN": {"without_the_guest": {"stacking": "cubic", "neighbours_ang": "4 Si at 1.885"}, "neighbours_ang": "4 Si at 2.163", "move_off_the_site_ang": 0.02, "bader_charge_e": -1.9, "gap_on_a_mesh_that_misses_the_band_edges_eV": 1.92}}], "relaxation_volume_at_the_reference_from_the_cell's_pressure_r2SCAN_ang3": 16.5, "clean_fault_r2SCAN": {"energy_mJ_per_m2": -1.0, "expansion_along_the_normal_ang": -0.014, "volume_for_each_site_ang3": 10.31}, "perfect_crystal_r2SCAN": {"space_group": "P6_3mc (186)", "unstrained_cell_to_which_the_indices_refer": {"a_ang": 3.076, "b_ang": 3.076, "c_ang": 10.071, "alpha": 90.0, "beta": 90.0, "gamma": 120.0}, "bulk_modulus_at_fixed_shape_and_sites_GPa": 228, "unstrained_gap_on_its_own_denser_mesh_eV": 2.61}, "structures_r2SCAN": {"about": "The atoms are those nearest the guest, in Å from it, with z along the fault's normal.", "cell_ang": [[9.228, -5.328, 0.0], [0.0, 10.655, 0.0], [-1.538, 0.888, 30.199]], "at_a_height_of_0.94_ang": ["Ge 0.000 0.000 0.000", "Si 1.760 1.016 0.731", "Si -1.760 1.016 0.731", "Si 0.000 -2.032 0.731", "Si 0.000 0.000 -2.165", "C 1.579 2.728 0.007", "C 3.152 0.003 0.007", "C -1.579 2.728 0.007", "C -1.574 -2.732 0.008", "C 1.574 -2.732 0.007", "C -3.153 0.003 0.008", "C -1.578 -0.912 -2.586", "C 0.000 1.822 -2.586", "C 1.579 -0.912 -2.586", "C 1.580 0.912 2.597", "C 0.000 -1.825 2.597", "C -1.580 0.912 2.597"], "at_the_reference": ["Ge 0.000 0.000 0.000", "Si 0.000 -2.029 0.749", "Si 0.000 0.001 -2.163", "Si 1.757 1.015 0.748", "Si -1.757 1.015 0.748", "C 1.579 -0.911 -2.567", "C -1.578 -0.911 -2.567", "C 0.000 1.823 -2.566", "C 3.152 0.002 0.025", "C -1.574 -2.731 0.025", "C 1.575 -2.730 0.025", "C -3.152 0.003 0.025", "C -1.578 2.729 0.025", "C 1.578 2.729 0.024", "Si 0.000 0.001 3.162", "C 0.000 -1.824 2.616", "C 1.580 0.913 2.616", "C -1.580 0.913 2.616"]}, "run_times": ["r²SCAN relaxation of the perfect crystal, in VASP (8 atoms): 614 s on 16 vCPUs (AMD EPYC).", "r²SCAN relaxation of a fault, with single points of it and of the perfect crystal, in VASP (24 atoms): 540 s on 32 vCPUs (AMD EPYC).", "a search of a guest's sites and forms on the learned potential PET-MAD (288 atoms): 164 s on 16 vCPUs (Intel Xeon).", "r²SCAN runs of the wide cell without a guest, in VASP, 2 runs (288 atoms): 1,284 to 5,371 s each on 32 vCPUs (AMD EPYC, Intel Xeon).", "r²SCAN relaxation and single point of a guest at one site, in VASP, 6 runs (288 atoms): 3,621 to 6,321 s each on 32 vCPUs (AMD EPYC).", "HSE06 single points on r²SCAN's structures, in VASP, 4 runs (288 atoms): 2,477 to 3,928 s each on 32 vCPUs (AMD EPYC).", "PBEsol search for the perfect crystal's volume, in VASP (8 atoms): 41 s on 16 vCPUs (AMD EPYC).", "PBEsol single points on r²SCAN's structures, in VASP, 4 runs (288 atoms): 328 to 409 s each on 32 vCPUs (AMD EPYC)."]}